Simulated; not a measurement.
{"material": "amorphous Si₉₂Sc₈ oxide", "family": "silicate, aluminate and oxynitride glasses", "design": {"Al": 0, "Mg": 0, "Sr": 0, "La": 0, "Y": 0, "Sc": 8, "Ta": 0, "Ti": 0, "nitrogen": 0}, "nominal_atomic_percent": {"Si": 31.08, "Sc": 2.7, "O": 66.22}, "method": "One small cell of this glass, which a learned potential quenched from the melt. r²SCAN in the DFT code relaxed the atoms without spin, in a cell whose volume the potential had set, and HSE06 was run on the result. A gap lies between a cell's highest filled and lowest empty levels at Γ, so tail and defect states count. The formation energy is from the elements' crystals and O₂ and N₂ molecules, with no correction. The quench is many orders of magnitude faster than any real melt's, and the glass has no hydrogen or pores, so a deposited film may be denser or lighter. This composition may crystallise or unmix when it is really melted.", "check_against_measurements": "None of these values has been checked against measurements.", "atoms_in_the_cell": {"O": 53, "Sc": 2, "Si": 25}, "shows_crystalline_order": false, "formation_energy_ev_per_atom": -2.961, "r2scan_gap_ev": 5.198, "hse06_gap_ev": 6.277, "relaxation": {"converged": true, "steps": 6, "energy_change_ev": -0.106, "largest_force_left_ev_per_angstrom": 0.054}, "structure_from_the_learned_potential": {"cubic_cell_side_angstrom": 10.649, "positions_angstrom": {"O": [[4.556, 5.109, 1.505], [4.116, 8.828, 2.669], [6.721, 6.458, 3.945], [0.509, 7.464, 4.414], [8.491, 1.881, 0.573], [3.158, 2.807, 8.426], [9.999, 4.632, 0.368], [7.722, 5.938, 8.353], [6.339, 0.676, 4.493], [0.688, 4.497, 6.241], [0.607, 5.24, 8.736], [8.154, 4.758, 2.347], [7.001, 3.899, 4.604], [5.265, 8.299, 5.05], [4.946, 9.876, 0.355], [3.116, 6.866, 4.34], [9.974, 6.61, 2.162], [3.276, 5.128, 9.862], [6.264, 2.991, 1.537], [3.927, 2.854, 0.353], [10.446, 1.448, 6.899], [8.896, 0.442, 4.94], [2.73, 0.647, 6.734], [5.657, 6.115, 9.944], [1.444, 3.307, 10.326], [1.983, 1.963, 2.123], [8.708, 8.445, 8.468], [1.716, 6.847, 6.715], [4.286, 0.458, 8.696], [7.208, 3.931, 9.968], [0.636, 0.755, 9.393], [9.883, 2.954, 8.919], [9.084, 5.735, 4.538], [3.301, 0.75, 4.159], [6.539, 9.791, 8.911], [9.842, 6.622, 7.015], [2.383, 9.748, 0.866], [0.725, 4.943, 3.658], [0.829, 0.183, 4.925], [3.747, 7.461, 0.491], [2.24, 3.065, 4.621], [7.428, 7.507, 6.326], [8.77, 0.5, 8.526], [10.335, 2.631, 4.606], [7.622, 8.962, 4.159], [4.283, 2.911, 3.079], [10.345, 0.274, 1.577], [7.868, 0.221, 2.462], [4.894, 2.167, 6.593], [2.679, 9.036, 5.138], [8.052, 6.317, 0.264], [6.21, 1.447, 10.093], [8.41, 9.859, 0.109]], "Sc": [[5.691, 2.443, 4.835], [1.315, 0.727, 0.655]], "Si": [[0.534, 5.777, 7.216], [7.662, 10.579, 4.019], [10.242, 1.177, 5.344], [3.813, 1.552, 7.593], [7.694, 5.138, 3.878], [6.813, 7.789, 4.877], [2.98, 3.531, 9.851], [7.152, 5.552, 9.794], [1.877, 7.453, 5.243], [8.418, 7.148, 7.537], [10.374, 6.224, 3.684], [4.296, 6.004, 0.138], [7.087, 2.563, 0.197], [9.066, 5.579, 1.276], [8.147, 9.798, 9.16], [8.818, 0.378, 1.189], [4.747, 3.495, 1.603], [0.107, 4.037, 9.732], [5.466, 0.06, 9.707], [2.832, 2.147, 3.416], [3.763, 8.994, 1.056], [10.143, 1.382, 8.482], [3.973, 8.255, 4.135], [0.804, 3.789, 4.795], [2.374, 0.066, 5.298]]}}, "structure_relaxed_by_dft": {"cubic_cell_side_angstrom": 10.649, "positions_angstrom": {"O": [[4.632, 5.087, 1.469], [4.149, 8.816, 2.668], [6.715, 6.472, 3.965], [0.507, 7.448, 4.388], [8.497, 1.867, 0.588], [3.146, 2.78, 8.446], [9.958, 4.641, 0.337], [7.787, 5.903, 8.361], [6.374, 0.677, 4.536], [0.684, 4.541, 6.222], [0.573, 5.281, 8.719], [8.125, 4.791, 2.331], [6.969, 3.898, 4.567], [5.266, 8.33, 5.058], [4.958, 9.867, 0.345], [3.128, 6.886, 4.347], [9.974, 6.606, 2.14], [3.305, 5.116, 9.849], [6.244, 2.912, 1.545], [3.888, 2.844, 0.369], [10.509, 1.418, 6.914], [8.932, 0.442, 4.927], [2.71, 0.628, 6.766], [5.668, 6.12, 9.885], [1.423, 3.355, 10.312], [1.975, 1.91, 2.15], [8.702, 8.452, 8.477], [1.712, 6.882, 6.702], [4.274, 0.444, 8.715], [7.209, 3.933, 10.013], [0.596, 0.767, 9.459], [9.885, 2.966, 8.885], [9.082, 5.726, 4.509], [3.355, 0.788, 4.202], [6.541, 9.786, 8.898], [9.833, 6.669, 6.978], [2.393, 9.703, 0.886], [0.724, 4.931, 3.632], [0.861, 0.242, 4.877], [3.786, 7.441, 0.496], [2.225, 3.058, 4.636], [7.385, 7.494, 6.364], [8.762, 0.507, 8.497], [10.311, 2.657, 4.638], [7.653, 8.959, 4.208], [4.27, 2.932, 3.093], [10.328, 0.249, 1.636], [7.83, 0.19, 2.456], [4.865, 2.153, 6.592], [2.678, 9.052, 5.106], [8.031, 6.35, 0.263], [6.217, 1.444, 10.067], [8.421, 9.876, 0.093]], "Sc": [[5.687, 2.419, 4.849], [1.288, 0.662, 0.691]], "Si": [[0.518, 5.815, 7.2], [7.684, 10.575, 4.029], [10.261, 1.194, 5.353], [3.807, 1.534, 7.611], [7.675, 5.139, 3.869], [6.809, 7.795, 4.899], [2.965, 3.529, 9.859], [7.164, 5.546, 9.795], [1.877, 7.466, 5.218], [8.41, 7.159, 7.556], [10.372, 6.21, 3.655], [4.33, 5.986, 0.117], [7.091, 2.542, 0.202], [9.044, 5.596, 1.257], [8.143, 9.816, 9.153], [8.818, 0.361, 1.198], [4.745, 3.471, 1.601], [0.089, 4.058, 9.705], [5.479, 0.052, 9.703], [2.828, 2.149, 3.422], [3.78, 8.982, 1.046], [10.143, 1.379, 8.495], [3.986, 8.261, 4.132], [0.793, 3.798, 4.791], [2.387, 0.101, 5.306]]}}, "run_times": ["a learned potential's quench at 7 K/ps in LAMMPS, 4 melts to a run, 4 runs (400 to 402 atoms): 3,838 to 4,207 s each on 4 vCPUs (AMD EPYC).", "a learned potential's quench of 6 small cells in LAMMPS (80 atoms): 182 s on 4 vCPUs (AMD EPYC).", "r²SCAN relaxation, 6 runs (80 atoms): 24 to 54 s each on 16 vCPUs (AMD EPYC, Intel Xeon).", "r²SCAN single point, 6 runs (80 atoms): 5 to 13 s each on 16 vCPUs (AMD EPYC, Intel Xeon).", "HSE06 single point, 6 runs (80 atoms): 11 to 41 s each on 16 vCPUs (AMD EPYC, Intel Xeon)."]}